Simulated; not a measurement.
{"formula": "Mg3Ir2Ga7", "space_group": "C2/c", "property": "Bader charges", "method": {"name": "r²SCAN, with Bader's analysis of the density", "program": "our DFT code", "known_error": "In our tests on over 100 crystals, our DFT code's and VASP's mean charges of an element differed by 0.01 e in the median, and by about 0.3 e at most, in perchlorates, where our DFT code's match a calculation with all the electrons."}, "notes": ["Sites are numbered by element in the order of the structure's list, and are given only where an element's atoms differ by 0.05 e or more.", "A Bader charge is not an oxidation state: in a salt it's usually smaller, and in an alloy it also counts how the atoms share the space.", "Our own script averages the atoms' charges, and gives any maximum of the density on a bond between two like atoms of a non-metal or metalloid to those atoms.", "Electrons between the atoms, as in an electride, count as an atom's unless the density has a maximum there.", "The values leave out spin–orbit coupling."], "values": {"mean_charges_e": {"Mg": 1.59, "Ir": -2.03, "Ga": -0.1}, "charges_of_unlike_sites_e": {"Ga1": 0.31, "Ga2": -0.14, "Ga3": -0.1, "Ga4": -0.27}, "mean_basin_volumes_Å3": {"Mg": 6.5, "Ir": 27.1, "Ga": 19.4}}, "structure": {"cell": {"a": 9.2, "b": 9.512, "c": 9.592, "beta": 93.37}, "sites": [["Mg", "4e", 0, 0.1419, 0.25], ["Mg", "8f", 0.1888, 0.4463, 0.3052], ["Ir", "8f", 0.2453, 0.2757, 0.8503], ["Ga", "4e", 0, 0.7782, 0.25], ["Ga", "8f", 0.0576, 0.3716, 0.0165], ["Ga", "8f", 0.1233, 0.0589, 0.9738], ["Ga", "8f", 0.2233, 0.3361, 0.5951]], "relaxed_in": "r²SCAN", "starting_structure": "a guess, made by putting other elements into another crystal's structure, and relaxing or resizing it with learned potentials"}, "ground_state": {"method": "r²SCAN", "program": "our DFT code", "energy_above_hull_meV_per_atom": 6, "magnetic_order": "none"}, "run_times": {"this_property": ["Our DFT code, r²SCAN single point with Bader charges (24 atoms, 216 k-points): 54 s on 16 vCPUs (Intel Xeon)."]}}